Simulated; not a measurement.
{"series": "I in conducting borides, oxides and phosphides, between the sites", "what_changes": "the host", "about": "These values are gathered from the members' own records, and the series may have further members that aren't given here. A pair of members is compared in the methods that have both. The methods disagree on it if two put it in opposite orders, each by more than any stated margin, and it's otherwise too close to tell if one is within that margin. Signs are counted likewise. A percentage is null where the mean size is within the margin. Agreement between methods doesn't show that they're right.", "quantities": [{"quantity": "the static solution energy from the guest's element, in eV", "methods_and_checks": ["The guest's element is taken as I₂ gas, which is not its standard state. Calculated in VASP, in an ideal crystal, at r²SCAN's structures, which began from learned potentials' searches. The other methods are single points. We found no sound measurement for this sort of guest and host, so these values are unchecked."], "members": [{"member": "RuO₂", "note": "In its lowest form the guest has taken a host atom's site, and pushed that atom out. In the lowest interstitial at least one of the host's atoms has left its own site, which may take a high barrier. The values assume that such an atom stays near, though it may go off altogether and leave the guest with a vacancy. By the quicker settings, the guest in the undisturbed crystal lies about 1.1 eV higher, and would have a higher solution energy, a stronger binding to vacancies and perhaps a lower barrier, by up to that much. Its own record lists a doubt.", "r²SCAN": 6.75, "r²SCAN+rVV10": 6.5, "PBEsol": 6.57, "RPBE": 7.06}, {"member": "IrO₂", "note": "Its own record lists a doubt.", "r²SCAN": 8.62, "r²SCAN+rVV10": 8.41, "PBEsol": 8.24, "RPBE": 8.49}], "agreement": {"margin": 0.03, "all methods": {"on_each_member's_sign": {"agree": 2, "disagree": 0}, "on_each_pair's_order": {"agree": 1, "disagree": 0}}, "r²SCAN+rVV10 against r²SCAN": {"on_each_member's_sign": {"agree": 2, "disagree": 0}, "on_each_pair's_order": {"agree": 1, "disagree": 0}, "mean_difference": -0.23, "mean_absolute_difference_as_percent_of_the_mean_size": 3.0, "mean_absolute_difference_in_changes_between_members_as_percent_of_their_mean_size": 2.1}, "PBEsol against r²SCAN": {"on_each_member's_sign": {"agree": 2, "disagree": 0}, "on_each_pair's_order": {"agree": 1, "disagree": 0}, "mean_difference": -0.28, "mean_absolute_difference_as_percent_of_the_mean_size": 3.6, "mean_absolute_difference_in_changes_between_members_as_percent_of_their_mean_size": 10.7}, "RPBE against r²SCAN": {"on_each_member's_sign": {"agree": 2, "disagree": 0}, "on_each_pair's_order": {"agree": 1, "disagree": 0}, "mean_difference": 0.09, "mean_absolute_difference_as_percent_of_the_mean_size": 2.9, "mean_absolute_difference_in_changes_between_members_as_percent_of_their_mean_size": 23.5}}}, {"quantity": "the static migration barrier in the easiest direction, in eV", "methods_and_checks": ["Calculated in VASP, in an ideal crystal, at r²SCAN's structures, which began from learned potentials' searches. The other methods are single points. We found no sound measurement for this sort of guest and host, so these values are unchecked."], "members": [{"member": "RuO₂", "note": "In its lowest form the guest has taken a host atom's site, and pushed that atom out. In the lowest interstitial at least one of the host's atoms has left its own site, which may take a high barrier. The values assume that such an atom stays near, though it may go off altogether and leave the guest with a vacancy. By the quicker settings, the guest in the undisturbed crystal lies about 1.1 eV higher, and would have a higher solution energy, a stronger binding to vacancies and perhaps a lower barrier, by up to that much. With vacancies in equilibrium, r²SCAN has at most about 10^-18 of the guests as interstitials at 400 °C. Its own record lists a doubt.", "r²SCAN": 1.25, "r²SCAN+rVV10": 1.18, "PBEsol": 0.63, "RPBE": 0.85}, {"member": "IrO₂", "note": "With vacancies in equilibrium, r²SCAN has at most about 10^-34 of the guests as interstitials at 400 °C. Its own record lists a doubt.", "r²SCAN+rVV10": 0.11, "RPBE": 0.38}]}, {"quantity": "log₁₀ of a lone interstitial's diffusivity in m²/s, in the fastest direction at 400 °C, by transition-state theory with the guest's own vibrations", "methods_and_checks": ["Calculated in VASP, in an ideal crystal, at r²SCAN's structures, which began from learned potentials' searches. The other methods are single points. We found no sound measurement for this sort of guest and host, so these values are unchecked."], "members": [{"member": "RuO₂", "note": "In its lowest form the guest has taken a host atom's site, and pushed that atom out. In the lowest interstitial at least one of the host's atoms has left its own site, which may take a high barrier. The values assume that such an atom stays near, though it may go off altogether and leave the guest with a vacancy. By the quicker settings, the guest in the undisturbed crystal lies about 1.1 eV higher, and would have a higher solution energy, a stronger binding to vacancies and perhaps a lower barrier, by up to that much. With vacancies in equilibrium, r²SCAN has at most about 10^-18 of the guests as interstitials at 400 °C. Its own record lists a doubt.", "r²SCAN": -16.6, "r²SCAN+rVV10": -16.1, "PBEsol": -12.0, "RPBE": -13.7}, {"member": "IrO₂", "note": "With vacancies in equilibrium, r²SCAN has at most about 10^-34 of the guests as interstitials at 400 °C. Its own record lists a doubt.", "r²SCAN+rVV10": -7.8, "RPBE": -9.8}]}]}